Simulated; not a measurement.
{"series": "Thermal ALD on IrSi(011) from Ir(acac)3", "what_changes": "the co-reactant", "about": "These values are gathered from the members' own records, and the series may have further members that aren't given here. A pair of members is compared in the methods that have both. The methods disagree on it if two put it in opposite orders, each by more than any stated margin, and it's otherwise too close to tell if one is within that margin. Signs are counted likewise. A percentage is null where the mean size is within the margin. Agreement between methods doesn't show that they're right.", "quantities": [{"quantity": "the lowest temperature at which the film grows, limited or not, in K", "methods_and_checks": ["Our own mean-field simulations of thermal ALD on one face of the film, every 25 °C from 50 to 650 °C, with rate constants from plane-wave DFT: rev-vdW-DF2's structures and vibrations, and each functional's single points. Doses are 10 Pa of the precursor for 2 s and 100 Pa of each co-reactant for 10 s. optB88-vdW is close kin to rev-vdW-DF2, and RPBE has no dispersion, which can give a molecule a false barrier to landing. The model has only the film's own surface and buries free carbon only where a quantity says so, so it can miss the decomposition that ends a real window. It assumes that by-products never return, so that an uphill cycle can run, that a dose of Si or B limits itself, and that just one layer of a compound film can react in a cycle, and mixes freely. It also assumes that H and a co-reactant's own species don't crowd the precursor's, though in DFT's layers they do. Many windows rest on that, so a note gives rev-vdW-DF2's value with shared crowding where it differs. Each cycle has its own list of steps, whose choice can change a carbon-bearing precursor's growth hundreds of times, and decide whether there is any. A full layer can jam, since a step's products need their whole size in it, which can give a false lack of growth. Growth can be very sensitive to those sizes: making one residue 7% smaller cut one cycle's a hundredfold, and giving fragments that differ only in H their own sizes, in place of one, moved some onsets by over 200 K, in several functionals alike. Growth counts as the film's where it's near its composition, the precursor doesn't go on depositing with its residues, and no one foreign solid stays favoured, with over one atom a nm² of its foreign elements on the face, through all the doses (in unlimited growth, the precursor's) of the last cycle, or of most of the last ones where they swing. One usually is after some dose, so a real film may be impure. Growth doesn't count as self-limited where a longer dose of the precursor, or of a co-reactant with Al or Zn, was found to raise the deposit steeply, to several layers. All four functionals put every checked deposition from a halide, a carbonyl or RuO4 too far uphill, by about half of its enthalpy's mean size, so a lack of growth, or etching, may be false even where they agree. This model missed our pass mark against published processes (70% of each outcome right, and temperatures within 50 K, better than guessing their median and 75% in order). So did an earlier version, whose cases guided its changes. It ran at its own doses, on flat faces, and is fitted to no case, but wasn't built blind to any. Growth counted, self-limited or not, at any temperature that the paper tried, unless one foreign solid stayed favoured. The figures are rev-vdW-DF2's. Its new cases are too few for a pass. Of 6 processes that grew the metal, it grew it in 3, but all of those are just old cases with one more dose. In 6 that grew an oxide or a nitride, it grew no metal, but nothing else either. For 7 precursors, its temperatures of decomposition were a mean 219 K from the published ones (42% of the absolute temperature; +162 K with its sign), or 120 K (23%; +40 K) if their carbon can become graphite, against 85 K for guessing their median. Many of the published ones are only upper bounds, and one is disputed. On the old cases, which are no test of the changes, it grew the metal in 19 of the 24 that did (RPBE in 4, and rev-vdW-DF2 in 2 if every adsorbate crowds every other), and wrongly in 3 of the 11 that didn't. It was off by 78 K (16%; +58 K) in 18 lowest reported temperatures of growth, against 47 K for guessing, and by 267 K (50%; +255 K) in 8 of decomposition, or 126 K (24%; +37 K) with graphite, against 86 K. Temperatures outside 50 to 650 °C count as those ends, and without graphite 9 of the 15 precursors didn't decompose below 650 °C. Most of the processes that grew the metal burn the ligands of Ru, Rh or Ir, and none confirms the model's growth from a chloride, or of a silicide or an aluminide. The model also missed our pass mark on published processes for Co, Cu, Ni, Pt, W and four nitrides, with no silicide or aluminide among them. They were listed beforehand, but the model was then changed after runs on closely related cycles, and a few weren't calculated. In rev-vdW-DF2 it grew the metal in 13 of 15 that did (7 if every adsorbate crowds every other, and 4 in RPBE), though two of those were only a Cu precursor's own decomposition. The count stayed at 13 until more of nitrogen's steps were added, which made it 14, but that came after these results had been seen, so the gain is no test. It grew the metal in just 2 of 12 more that had been set aside as poorer tests. It grew a conducting nitride in 2 of 10 that did, and only from 450 °C. Of 28 that gave an oxide, another nitride or nothing, it wrongly grew the conductor in 11 (4 with that crowding), and nothing in 14. With O₂ or O₃ as the only co-reactant, all 12 processes of Co, Cu, Ni and W really gave oxides, but it gave the metal in 7. It was off by a mean 122 K (23% of the absolute temperature; +89 K with its sign) in 11 lowest reported temperatures of growth, most of all on the nitrides, against 79 K for guessing their median. In 11 temperatures of decomposition, many only bounds and none on Cu or Ni, it was off by 264 K (51%; +264 K), or 135 K (26%; +84 K) with graphite, against 66 K. Those figures count as 650 °C the 2 that didn't grow below that, and the 7 that didn't decompose (1 with graphite)."], "members": [{"member": "Si2Cl6 and then H2", "note": "None up to 923 K in rev-vdW-DF2, r²SCAN+rVV10, optB88-vdW and RPBE. Any metal from the precursor by itself grows at this compound face's rates, though it would soon cover the face, so such growth may be false. The precursor's carbon has no sink in the model's main runs, so any that stays shuts the face, and limits the growth by assumption. A lack of deposition by the precursor alone, or a window's upper end, is therefore no sign that it's stable. In the other limit, if its carbon can also become graphite with no barrier, which may be too easy, the precursor alone first goes on depositing at 250 °C in rev-vdW-DF2. Only bare C atoms and chains become graphite, so any other fragments can jam the face, and delay that by over 100 K."}, {"member": "Si2H6", "note": "None up to 923 K in rev-vdW-DF2, r²SCAN+rVV10, optB88-vdW and RPBE. Any metal from the precursor by itself grows at this compound face's rates, though it would soon cover the face, so such growth may be false. The precursor's carbon has no sink in the model's main runs, so any that stays shuts the face, and limits the growth by assumption. A lack of deposition by the precursor alone, or a window's upper end, is therefore no sign that it's stable. In the other limit, if its carbon can also become graphite with no barrier, which may be too easy, the precursor alone first goes on depositing at 250 °C in rev-vdW-DF2. Only bare C atoms and chains become graphite, so any other fragments can jam the face, and delay that by over 100 K."}, {"member": "Si3H8", "note": "None up to 923 K in rev-vdW-DF2, r²SCAN+rVV10, optB88-vdW and RPBE. Any metal from the precursor by itself grows at this compound face's rates, though it would soon cover the face, so such growth may be false. The precursor's carbon has no sink in the model's main runs, so any that stays shuts the face, and limits the growth by assumption. A lack of deposition by the precursor alone, or a window's upper end, is therefore no sign that it's stable. In the other limit, if its carbon can also become graphite with no barrier, which may be too easy, the precursor alone first goes on depositing at 250 °C in rev-vdW-DF2. Only bare C atoms and chains become graphite, so any other fragments can jam the face, and delay that by over 100 K."}, {"member": "SiCl4 and then H2", "note": "None up to 923 K in rev-vdW-DF2, r²SCAN+rVV10, optB88-vdW and RPBE. Any metal from the precursor by itself grows at this compound face's rates, though it would soon cover the face, so such growth may be false. The precursor's carbon has no sink in the model's main runs, so any that stays shuts the face, and limits the growth by assumption. A lack of deposition by the precursor alone, or a window's upper end, is therefore no sign that it's stable. In the other limit, if its carbon can also become graphite with no barrier, which may be too easy, the precursor alone first goes on depositing at 250 °C in rev-vdW-DF2. Only bare C atoms and chains become graphite, so any other fragments can jam the face, and delay that by over 100 K."}, {"member": "SiH2Cl2", "note": "None up to 923 K in r²SCAN+rVV10, optB88-vdW and RPBE. With shared crowding, none. The cycles already deposit from 523 K in rev-vdW-DF2 (solid C), 598 K in r²SCAN+rVV10 (solid C) and 573 K in optB88-vdW (solid SiO2), and only the favouring of that solid keeps this from counting. How much of it would form wasn't calculated. Any metal from the precursor by itself grows at this compound face's rates, though it would soon cover the face, so such growth may be false. The precursor's carbon has no sink in the model's main runs, so any that stays shuts the face, and limits the growth by assumption. A lack of deposition by the precursor alone, or a window's upper end, is therefore no sign that it's stable. In the other limit, if its carbon can also become graphite with no barrier, which may be too easy, the precursor alone first goes on depositing at 250 °C in rev-vdW-DF2. Only bare C atoms and chains become graphite, so any other fragments can jam the face, and delay that by over 100 K. ", "rev-vdW-DF2": 748.0}, {"member": "SiH2I2", "note": "None up to 923 K in rev-vdW-DF2, r²SCAN+rVV10, optB88-vdW and RPBE. Any metal from the precursor by itself grows at this compound face's rates, though it would soon cover the face, so such growth may be false. The precursor's carbon has no sink in the model's main runs, so any that stays shuts the face, and limits the growth by assumption. A lack of deposition by the precursor alone, or a window's upper end, is therefore no sign that it's stable. In the other limit, if its carbon can also become graphite with no barrier, which may be too easy, the precursor alone first goes on depositing at 250 °C in rev-vdW-DF2. Only bare C atoms and chains become graphite, so any other fragments can jam the face, and delay that by over 100 K. In rev-vdW-DF2 at 350 °C a dose converts or removes nearly all of the main solid in the one layer within reach, so with a deeper reach it might go on."}, {"member": "SiH3CH3", "note": "None up to 923 K in rev-vdW-DF2, r²SCAN+rVV10, optB88-vdW and RPBE. Any metal from the precursor by itself grows at this compound face's rates, though it would soon cover the face, so such growth may be false. The precursor's carbon has no sink in the model's main runs, so any that stays shuts the face, and limits the growth by assumption. A lack of deposition by the precursor alone, or a window's upper end, is therefore no sign that it's stable. In the other limit, if its carbon can also become graphite with no barrier, which may be too easy, the precursor alone first goes on depositing at 250 °C in rev-vdW-DF2. Only bare C atoms and chains become graphite, so any other fragments can jam the face, and delay that by over 100 K. In rev-vdW-DF2 at 350 °C a dose converts or removes nearly all of the main solid in the one layer within reach, so with a deeper reach it might go on."}, {"member": "SiH3Cl", "note": "None up to 923 K in rev-vdW-DF2, r²SCAN+rVV10, optB88-vdW and RPBE. Any metal from the precursor by itself grows at this compound face's rates, though it would soon cover the face, so such growth may be false. The precursor's carbon has no sink in the model's main runs, so any that stays shuts the face, and limits the growth by assumption. A lack of deposition by the precursor alone, or a window's upper end, is therefore no sign that it's stable. In the other limit, if its carbon can also become graphite with no barrier, which may be too easy, the precursor alone first goes on depositing at 250 °C in rev-vdW-DF2. Only bare C atoms and chains become graphite, so any other fragments can jam the face, and delay that by over 100 K. In rev-vdW-DF2 at 350 °C a dose converts or removes nearly all of the main solid in the one layer within reach, so with a deeper reach it might go on."}, {"member": "SiH3N(CH3)2", "note": "None up to 923 K in rev-vdW-DF2, r²SCAN+rVV10, optB88-vdW and RPBE. Any metal from the precursor by itself grows at this compound face's rates, though it would soon cover the face, so such growth may be false. The precursor's carbon has no sink in the model's main runs, so any that stays shuts the face, and limits the growth by assumption. A lack of deposition by the precursor alone, or a window's upper end, is therefore no sign that it's stable. In the other limit, if its carbon can also become graphite with no barrier, which may be too easy, the precursor alone first goes on depositing at 250 °C in rev-vdW-DF2. Only bare C atoms and chains become graphite, so any other fragments can jam the face, and delay that by over 100 K. In rev-vdW-DF2 at 350 °C a dose converts or removes nearly all of the main solid in the one layer within reach, so with a deeper reach it might go on."}, {"member": "SiH4", "note": "None up to 923 K in rev-vdW-DF2, r²SCAN+rVV10, optB88-vdW and RPBE. Any metal from the precursor by itself grows at this compound face's rates, though it would soon cover the face, so such growth may be false. The precursor's carbon has no sink in the model's main runs, so any that stays shuts the face, and limits the growth by assumption. A lack of deposition by the precursor alone, or a window's upper end, is therefore no sign that it's stable. In the other limit, if its carbon can also become graphite with no barrier, which may be too easy, the precursor alone first goes on depositing at 250 °C in rev-vdW-DF2. Only bare C atoms and chains become graphite, so any other fragments can jam the face, and delay that by over 100 K."}, {"member": "SiH4 and then H2", "note": "None up to 923 K in rev-vdW-DF2, r²SCAN+rVV10, optB88-vdW and RPBE. Any metal from the precursor by itself grows at this compound face's rates, though it would soon cover the face, so such growth may be false. The precursor's carbon has no sink in the model's main runs, so any that stays shuts the face, and limits the growth by assumption. A lack of deposition by the precursor alone, or a window's upper end, is therefore no sign that it's stable. In the other limit, if its carbon can also become graphite with no barrier, which may be too easy, the precursor alone first goes on depositing at 250 °C in rev-vdW-DF2. Only bare C atoms and chains become graphite, so any other fragments can jam the face, and delay that by over 100 K. In rev-vdW-DF2 at 350 °C a dose converts or removes nearly all of the main solid in the one layer within reach, so with a deeper reach it might go on."}, {"member": "SiHCl3 and then H2", "note": "None up to 923 K in rev-vdW-DF2, r²SCAN+rVV10 and RPBE. The cycles already deposit from 498 K in rev-vdW-DF2 (solid C), 573 K in r²SCAN+rVV10 (solid C) and 548 K in optB88-vdW (solid SiO2), and only the favouring of that solid keeps this from counting. How much of it would form wasn't calculated. At 350 °C in optB88-vdW the deposit's ratio of Si to Ir is over an eighth off 1, so some or all of it is another silicide or the metal, though it counts as IrSi. Any metal from the precursor by itself grows at this compound face's rates, though it would soon cover the face, so such growth may be false. The precursor's carbon has no sink in the model's main runs, so any that stays shuts the face, and limits the growth by assumption. A lack of deposition by the precursor alone, or a window's upper end, is therefore no sign that it's stable. In the other limit, if its carbon can also become graphite with no barrier, which may be too easy, the precursor alone first goes on depositing at 250 °C in rev-vdW-DF2. Only bare C atoms and chains become graphite, so any other fragments can jam the face, and delay that by over 100 K. ", "optB88-vdW": 623.0}]}, {"quantity": "the width of the film's window of self-limited growth up to 400 °C, in K (25 for each temperature in it)", "methods_and_checks": ["Our own mean-field simulations of thermal ALD on one face of the film, every 25 °C from 50 to 650 °C, with rate constants from plane-wave DFT: rev-vdW-DF2's structures and vibrations, and each functional's single points. Doses are 10 Pa of the precursor for 2 s and 100 Pa of each co-reactant for 10 s. optB88-vdW is close kin to rev-vdW-DF2, and RPBE has no dispersion, which can give a molecule a false barrier to landing. The model has only the film's own surface and buries free carbon only where a quantity says so, so it can miss the decomposition that ends a real window. It assumes that by-products never return, so that an uphill cycle can run, that a dose of Si or B limits itself, and that just one layer of a compound film can react in a cycle, and mixes freely. It also assumes that H and a co-reactant's own species don't crowd the precursor's, though in DFT's layers they do. Many windows rest on that, so a note gives rev-vdW-DF2's value with shared crowding where it differs. Each cycle has its own list of steps, whose choice can change a carbon-bearing precursor's growth hundreds of times, and decide whether there is any. A full layer can jam, since a step's products need their whole size in it, which can give a false lack of growth. Growth can be very sensitive to those sizes: making one residue 7% smaller cut one cycle's a hundredfold, and giving fragments that differ only in H their own sizes, in place of one, moved some onsets by over 200 K, in several functionals alike. Growth counts as the film's where it's near its composition, the precursor doesn't go on depositing with its residues, and no one foreign solid stays favoured, with over one atom a nm² of its foreign elements on the face, through all the doses (in unlimited growth, the precursor's) of the last cycle, or of most of the last ones where they swing. One usually is after some dose, so a real film may be impure. Growth doesn't count as self-limited where a longer dose of the precursor, or of a co-reactant with Al or Zn, was found to raise the deposit steeply, to several layers. All four functionals put every checked deposition from a halide, a carbonyl or RuO4 too far uphill, by about half of its enthalpy's mean size, so a lack of growth, or etching, may be false even where they agree. This model missed our pass mark against published processes (70% of each outcome right, and temperatures within 50 K, better than guessing their median and 75% in order). So did an earlier version, whose cases guided its changes. It ran at its own doses, on flat faces, and is fitted to no case, but wasn't built blind to any. Growth counted, self-limited or not, at any temperature that the paper tried, unless one foreign solid stayed favoured. The figures are rev-vdW-DF2's. Its new cases are too few for a pass. Of 6 processes that grew the metal, it grew it in 3, but all of those are just old cases with one more dose. In 6 that grew an oxide or a nitride, it grew no metal, but nothing else either. For 7 precursors, its temperatures of decomposition were a mean 219 K from the published ones (42% of the absolute temperature; +162 K with its sign), or 120 K (23%; +40 K) if their carbon can become graphite, against 85 K for guessing their median. Many of the published ones are only upper bounds, and one is disputed. On the old cases, which are no test of the changes, it grew the metal in 19 of the 24 that did (RPBE in 4, and rev-vdW-DF2 in 2 if every adsorbate crowds every other), and wrongly in 3 of the 11 that didn't. It was off by 78 K (16%; +58 K) in 18 lowest reported temperatures of growth, against 47 K for guessing, and by 267 K (50%; +255 K) in 8 of decomposition, or 126 K (24%; +37 K) with graphite, against 86 K. Temperatures outside 50 to 650 °C count as those ends, and without graphite 9 of the 15 precursors didn't decompose below 650 °C. Most of the processes that grew the metal burn the ligands of Ru, Rh or Ir, and none confirms the model's growth from a chloride, or of a silicide or an aluminide. The model also missed our pass mark on published processes for Co, Cu, Ni, Pt, W and four nitrides, with no silicide or aluminide among them. They were listed beforehand, but the model was then changed after runs on closely related cycles, and a few weren't calculated. In rev-vdW-DF2 it grew the metal in 13 of 15 that did (7 if every adsorbate crowds every other, and 4 in RPBE), though two of those were only a Cu precursor's own decomposition. The count stayed at 13 until more of nitrogen's steps were added, which made it 14, but that came after these results had been seen, so the gain is no test. It grew the metal in just 2 of 12 more that had been set aside as poorer tests. It grew a conducting nitride in 2 of 10 that did, and only from 450 °C. Of 28 that gave an oxide, another nitride or nothing, it wrongly grew the conductor in 11 (4 with that crowding), and nothing in 14. With O₂ or O₃ as the only co-reactant, all 12 processes of Co, Cu, Ni and W really gave oxides, but it gave the metal in 7. It was off by a mean 122 K (23% of the absolute temperature; +89 K with its sign) in 11 lowest reported temperatures of growth, most of all on the nitrides, against 79 K for guessing their median. In 11 temperatures of decomposition, many only bounds and none on Cu or Ni, it was off by 264 K (51%; +264 K), or 135 K (26%; +84 K) with graphite, against 66 K. Those figures count as 650 °C the 2 that didn't grow below that, and the 7 that didn't decompose (1 with graphite)."], "members": [{"member": "Si2Cl6 and then H2", "note": "Any metal from the precursor by itself grows at this compound face's rates, though it would soon cover the face, so such growth may be false. The precursor's carbon has no sink in the model's main runs, so any that stays shuts the face, and limits the growth by assumption. A lack of deposition by the precursor alone, or a window's upper end, is therefore no sign that it's stable. In the other limit, if its carbon can also become graphite with no barrier, which may be too easy, the precursor alone first goes on depositing at 250 °C in rev-vdW-DF2. Only bare C atoms and chains become graphite, so any other fragments can jam the face, and delay that by over 100 K.", "rev-vdW-DF2": 0.0, "r²SCAN+rVV10": 0.0, "optB88-vdW": 0.0, "RPBE": 0.0}, {"member": "Si2H6", "note": "Any metal from the precursor by itself grows at this compound face's rates, though it would soon cover the face, so such growth may be false. The precursor's carbon has no sink in the model's main runs, so any that stays shuts the face, and limits the growth by assumption. A lack of deposition by the precursor alone, or a window's upper end, is therefore no sign that it's stable. In the other limit, if its carbon can also become graphite with no barrier, which may be too easy, the precursor alone first goes on depositing at 250 °C in rev-vdW-DF2. Only bare C atoms and chains become graphite, so any other fragments can jam the face, and delay that by over 100 K.", "rev-vdW-DF2": 0.0, "r²SCAN+rVV10": 0.0, "optB88-vdW": 0.0, "RPBE": 0.0}, {"member": "Si3H8", "note": "Any metal from the precursor by itself grows at this compound face's rates, though it would soon cover the face, so such growth may be false. The precursor's carbon has no sink in the model's main runs, so any that stays shuts the face, and limits the growth by assumption. A lack of deposition by the precursor alone, or a window's upper end, is therefore no sign that it's stable. In the other limit, if its carbon can also become graphite with no barrier, which may be too easy, the precursor alone first goes on depositing at 250 °C in rev-vdW-DF2. Only bare C atoms and chains become graphite, so any other fragments can jam the face, and delay that by over 100 K.", "rev-vdW-DF2": 0.0, "r²SCAN+rVV10": 0.0, "optB88-vdW": 0.0, "RPBE": 0.0}, {"member": "SiCl4 and then H2", "note": "Any metal from the precursor by itself grows at this compound face's rates, though it would soon cover the face, so such growth may be false. The precursor's carbon has no sink in the model's main runs, so any that stays shuts the face, and limits the growth by assumption. A lack of deposition by the precursor alone, or a window's upper end, is therefore no sign that it's stable. In the other limit, if its carbon can also become graphite with no barrier, which may be too easy, the precursor alone first goes on depositing at 250 °C in rev-vdW-DF2. Only bare C atoms and chains become graphite, so any other fragments can jam the face, and delay that by over 100 K.", "rev-vdW-DF2": 0.0, "r²SCAN+rVV10": 0.0, "optB88-vdW": 0.0, "RPBE": 0.0}, {"member": "SiH2Cl2", "note": "Any metal from the precursor by itself grows at this compound face's rates, though it would soon cover the face, so such growth may be false. The precursor's carbon has no sink in the model's main runs, so any that stays shuts the face, and limits the growth by assumption. A lack of deposition by the precursor alone, or a window's upper end, is therefore no sign that it's stable. In the other limit, if its carbon can also become graphite with no barrier, which may be too easy, the precursor alone first goes on depositing at 250 °C in rev-vdW-DF2. Only bare C atoms and chains become graphite, so any other fragments can jam the face, and delay that by over 100 K. ", "rev-vdW-DF2": 0.0, "r²SCAN+rVV10": 0.0, "optB88-vdW": 0.0, "RPBE": 0.0}, {"member": "SiH2I2", "note": "Any metal from the precursor by itself grows at this compound face's rates, though it would soon cover the face, so such growth may be false. The precursor's carbon has no sink in the model's main runs, so any that stays shuts the face, and limits the growth by assumption. A lack of deposition by the precursor alone, or a window's upper end, is therefore no sign that it's stable. In the other limit, if its carbon can also become graphite with no barrier, which may be too easy, the precursor alone first goes on depositing at 250 °C in rev-vdW-DF2. Only bare C atoms and chains become graphite, so any other fragments can jam the face, and delay that by over 100 K. In rev-vdW-DF2 at 350 °C a dose converts or removes nearly all of the main solid in the one layer within reach, so with a deeper reach it might go on.", "rev-vdW-DF2": 0.0, "r²SCAN+rVV10": 0.0, "optB88-vdW": 0.0, "RPBE": 0.0}, {"member": "SiH3CH3", "note": "Any metal from the precursor by itself grows at this compound face's rates, though it would soon cover the face, so such growth may be false. The precursor's carbon has no sink in the model's main runs, so any that stays shuts the face, and limits the growth by assumption. A lack of deposition by the precursor alone, or a window's upper end, is therefore no sign that it's stable. In the other limit, if its carbon can also become graphite with no barrier, which may be too easy, the precursor alone first goes on depositing at 250 °C in rev-vdW-DF2. Only bare C atoms and chains become graphite, so any other fragments can jam the face, and delay that by over 100 K. In rev-vdW-DF2 at 350 °C a dose converts or removes nearly all of the main solid in the one layer within reach, so with a deeper reach it might go on.", "rev-vdW-DF2": 0.0, "r²SCAN+rVV10": 0.0, "optB88-vdW": 0.0, "RPBE": 0.0}, {"member": "SiH3Cl", "note": "Any metal from the precursor by itself grows at this compound face's rates, though it would soon cover the face, so such growth may be false. The precursor's carbon has no sink in the model's main runs, so any that stays shuts the face, and limits the growth by assumption. A lack of deposition by the precursor alone, or a window's upper end, is therefore no sign that it's stable. In the other limit, if its carbon can also become graphite with no barrier, which may be too easy, the precursor alone first goes on depositing at 250 °C in rev-vdW-DF2. Only bare C atoms and chains become graphite, so any other fragments can jam the face, and delay that by over 100 K. In rev-vdW-DF2 at 350 °C a dose converts or removes nearly all of the main solid in the one layer within reach, so with a deeper reach it might go on.", "rev-vdW-DF2": 0.0, "r²SCAN+rVV10": 0.0, "optB88-vdW": 0.0, "RPBE": 0.0}, {"member": "SiH3N(CH3)2", "note": "Any metal from the precursor by itself grows at this compound face's rates, though it would soon cover the face, so such growth may be false. The precursor's carbon has no sink in the model's main runs, so any that stays shuts the face, and limits the growth by assumption. A lack of deposition by the precursor alone, or a window's upper end, is therefore no sign that it's stable. In the other limit, if its carbon can also become graphite with no barrier, which may be too easy, the precursor alone first goes on depositing at 250 °C in rev-vdW-DF2. Only bare C atoms and chains become graphite, so any other fragments can jam the face, and delay that by over 100 K. In rev-vdW-DF2 at 350 °C a dose converts or removes nearly all of the main solid in the one layer within reach, so with a deeper reach it might go on.", "rev-vdW-DF2": 0.0, "r²SCAN+rVV10": 0.0, "optB88-vdW": 0.0, "RPBE": 0.0}, {"member": "SiH4", "note": "Any metal from the precursor by itself grows at this compound face's rates, though it would soon cover the face, so such growth may be false. The precursor's carbon has no sink in the model's main runs, so any that stays shuts the face, and limits the growth by assumption. A lack of deposition by the precursor alone, or a window's upper end, is therefore no sign that it's stable. In the other limit, if its carbon can also become graphite with no barrier, which may be too easy, the precursor alone first goes on depositing at 250 °C in rev-vdW-DF2. Only bare C atoms and chains become graphite, so any other fragments can jam the face, and delay that by over 100 K.", "rev-vdW-DF2": 0.0, "r²SCAN+rVV10": 0.0, "optB88-vdW": 0.0, "RPBE": 0.0}, {"member": "SiH4 and then H2", "note": "Any metal from the precursor by itself grows at this compound face's rates, though it would soon cover the face, so such growth may be false. The precursor's carbon has no sink in the model's main runs, so any that stays shuts the face, and limits the growth by assumption. A lack of deposition by the precursor alone, or a window's upper end, is therefore no sign that it's stable. In the other limit, if its carbon can also become graphite with no barrier, which may be too easy, the precursor alone first goes on depositing at 250 °C in rev-vdW-DF2. Only bare C atoms and chains become graphite, so any other fragments can jam the face, and delay that by over 100 K. In rev-vdW-DF2 at 350 °C a dose converts or removes nearly all of the main solid in the one layer within reach, so with a deeper reach it might go on.", "rev-vdW-DF2": 0.0, "r²SCAN+rVV10": 0.0, "optB88-vdW": 0.0, "RPBE": 0.0}, {"member": "SiHCl3 and then H2", "note": "At 350 °C in optB88-vdW the deposit's ratio of Si to Ir is over an eighth off 1, so some or all of it is another silicide or the metal, though it counts as IrSi. Any metal from the precursor by itself grows at this compound face's rates, though it would soon cover the face, so such growth may be false. The precursor's carbon has no sink in the model's main runs, so any that stays shuts the face, and limits the growth by assumption. A lack of deposition by the precursor alone, or a window's upper end, is therefore no sign that it's stable. In the other limit, if its carbon can also become graphite with no barrier, which may be too easy, the precursor alone first goes on depositing at 250 °C in rev-vdW-DF2. Only bare C atoms and chains become graphite, so any other fragments can jam the face, and delay that by over 100 K. ", "rev-vdW-DF2": 0.0, "r²SCAN+rVV10": 0.0, "optB88-vdW": 25.0, "RPBE": 0.0}], "agreement": {"margin": 25.0, "all methods but RPBE": {"on_each_member's_sign": {"agree": 0, "disagree": 0, "too_close_to_tell": 12}, "on_each_pair's_order": {"agree": 0, "disagree": 0, "too_close_to_tell": 66}}, "all methods": {"on_each_member's_sign": {"agree": 0, "disagree": 0, "too_close_to_tell": 12}, "on_each_pair's_order": {"agree": 0, "disagree": 0, "too_close_to_tell": 66}}, "r²SCAN+rVV10 against rev-vdW-DF2": {"on_each_member's_sign": {"agree": 0, "disagree": 0, "too_close_to_tell": 12}, "on_each_pair's_order": {"agree": 0, "disagree": 0, "too_close_to_tell": 66}, "mean_difference": 0.0, "mean_absolute_difference_as_percent_of_the_mean_size": null, "mean_absolute_difference_in_changes_between_members_as_percent_of_their_mean_size": null}, "optB88-vdW against rev-vdW-DF2": {"on_each_member's_sign": {"agree": 0, "disagree": 0, "too_close_to_tell": 12}, "on_each_pair's_order": {"agree": 0, "disagree": 0, "too_close_to_tell": 66}, "mean_difference": 2.08, "mean_absolute_difference_as_percent_of_the_mean_size": null, "mean_absolute_difference_in_changes_between_members_as_percent_of_their_mean_size": null}, "RPBE against rev-vdW-DF2": {"on_each_member's_sign": {"agree": 0, "disagree": 0, "too_close_to_tell": 12}, "on_each_pair's_order": {"agree": 0, "disagree": 0, "too_close_to_tell": 66}, "mean_difference": 0.0, "mean_absolute_difference_as_percent_of_the_mean_size": null, "mean_absolute_difference_in_changes_between_members_as_percent_of_their_mean_size": null}}}]}